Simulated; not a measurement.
{"subject": "Diffusion of Sn along the coincidence interface of Rh(111) with Si-terminated 3C-SiC(111)", "series": ["Solutes and the host's own atoms diffusing along the coincidence interface of Rh(111) with Si-terminated 3C-SiC(111), in which the moving element changes", "Diffusion of Sn along interfaces of Rh (fcc), in which the liner or cap changes"], "method": "Plane-wave PAW r²SCAN, at a cutoff of 450 eV, with no spin–orbit coupling, zero-point energy, tunnelling or entropy. The periodic cell has 156 sites and one defect, 9.3 Å from its images. Its size is fixed, as are the atoms at its second interface, 15.2 Å away through the Rh and 10.2 Å on the other side. The perfect crystal's cell has 108 sites, and meshes that are about as dense. A learned potential proposed the defect's forms and the hops between them, some of several atoms at once, from 4.5 Å into the Rh, where heights are negative, to 1.0 Å beyond the interface. The guest wasn't tried on the sites of the SiC or inside that, where it may lie lower. An optimiser of ours then relaxed on r²SCAN's forces the forms that might be lowest, and the forms and saddles of the lowest routes, aiming at 0.03 eV/Å, on 6 k-points and with a Gaussian smearing of 0.25 eV. Those runs had no spin. It passed by those of the host's hops that the potential, corrected by the case's DFT results, put about 0.3 eV or more under their route's top. Hops in which atoms pass from site to site in a ring round the cell were left out. Each relaxed hop was traced from end to end, in steps that move no atom by more than about 1 Å, so a short one may have no points but its ends and its top. No frequencies were calculated. Each energy is a single point on 33 k-points, with a search for lower electronic states, extrapolated from a smearing of 0.15 eV. There the program solves a few k-points and interpolates to the rest, and the search's trials take a coarser mesh. The other methods are such single points on r²SCAN's deciding structures, on 33 k-points, scaled to their own volume of Rh: PBEsol (390 eV, lengths × 0.9943) and RPBE (390 eV, lengths × 1.0142). Lengths, charges and moments are r²SCAN's. A route is a chain of hops that carries Sn on without end, at least partly along the named direction, and its migration barrier is its highest point over that defect's lowest form. A guest and its vacancy or extra atom travel together, within about half the cell's width, so routes on which they part are left out. Each activation energy counts from the lowest state in its own cell, so where the interface binds the mover it can have a higher one than the crystal and still carry more. An activation energy adds the cost of forming that defect from the lowest state of Sn in the same cell, with the host's atoms taken from or given to the perfect crystal.", "known_errors": "In random cases without a gap, a second search, twice as hard and on another potential, changed the easiest direction's value by 0.03 eV on average (2% of the mean value), and by over 0.1 eV in 4 of 32, and the other direction's by 0.02 eV on average (1% of the mean value), and by over 0.1 eV in 3 of 32. In tests, mostly of metals' grain boundaries, a new search in a cell of about twice the area changed the easiest direction's value by 0.15 eV on average (8% of the mean value), and by over 0.1 eV in 7 of 12, and the other direction's by 0.13 eV on average (6% of the mean value), and by over 0.1 eV in 3 of 11. One ordered boundary or interface at 0 K isn't a real one, which is more disordered and has many routes.", "lab_check": "This sort missed its lab check, of activation energies along wires' interfaces. Differences between liners or caps were off by 0.39 eV, or 128% of their measured size. Real liners and caps are often amorphous, and ours are crystals.", "clean_interface": {"method": "r²SCAN", "surface_cells_of_wire_and_partner": [4, 3], "angle_between_their_shortest_lattice_vectors_deg": 30.0, "wire_strain_percent": 0, "partner_principal_strains_percent": [0.7, 0.7], "wire_thickness_A": 15.2, "partner_thickness_A": 10.2, "wire_atoms_in_a_full_layer": 12, "wire_atoms_added_at_the_interface": 0, "wires_outer_layers": [{"atoms": 12, "spacing_from_the_partners_first_layer_A": 2.18}], "pairs_across_the_interface": {"Rh-C": {"shortest_A": 2.6, "within_2.62_A": {"pairs_per_nm2": 4.0, "mean_A": 2.6}}, "Rh-Si": {"shortest_A": 2.37, "within_3.04_A": {"pairs_per_nm2": 24.0, "mean_A": 2.56}}}, "work_of_separation_J_m2": 4.39, "work_of_parting_one_layer_within_the_wire_J_m2": 3.78, "found_by": "learned potentials' searches over translations and the number of the wire's atoms, with the lowest forms relaxed in r²SCAN. The orientation and termination were chosen, and the interface was kept sharp."}, "in_the_perfect_crystal": [{"defect": "Sn on a site", "searched": {"PET-MAD": {"starts": 5, "forms": 1}, "r²SCAN": {"forms": 1}}, "forms": [{"form": "A", "Sn": {"neighbours_A": {"Rh": [2.73, 2.73, 2.73, 2.73, 2.73, 2.73, 2.73, 2.73, 2.73, 2.73, 2.73, 2.73]}, "next_atom_beyond_those_A": 3.8, "Voronoi_volume_A3": 14.4, "from_the_nearest_Rh_site_A": 0.0, "Bader_charge_e": 0.91}, "over_the_lowest_form_eV": {"r²SCAN": 0.0}}], "lowest_form_over_the_lowest_state_of_Sn_here_eV": {"r²SCAN": 0.0, "PBEsol": 0.0, "RPBE": 0.0}}, {"defect": "Sn in place of Rh, with one Rh vacancy", "searched": {"PET-MAD": {"starts": 20, "forms": 4, "paths": 9}, "r²SCAN": {"forms": 2, "paths": 2, "further_tops_looked_at": 1}}, "forms": [{"form": "A", "Sn": {"neighbours_A": {"Rh": [2.67, 2.67, 2.67, 2.67, 2.73, 2.73, 2.79, 2.79, 2.79, 2.79, 2.84]}, "next_atom_beyond_those_A": 3.66, "Voronoi_volume_A3": 15.8, "from_the_nearest_Rh_site_A": 0.15, "Bader_charge_e": 0.87}, "emptiest_Rh_site_before_it_was_emptied": {"neighbours_A": {"Rh": [2.69, 2.69, 2.69, 2.69, 2.69, 2.69, 2.69, 2.69, 2.69, 2.69, 2.69, 2.69]}, "next_atom_beyond_those_A": 3.8, "Voronoi_volume_A3": 13.7}, "nearest_atom_to_that_site_now_A": 2.54, "Sn_to_that_A": 2.54, "over_the_lowest_form_eV": {"r²SCAN": 0.0}}, {"form": "B", "Sn": {"neighbours_A": {"Rh": [2.72, 2.72, 2.72, 2.73, 2.73, 2.73, 2.74, 2.74, 2.74, 2.74, 2.75, 2.75]}, "next_atom_beyond_those_A": 3.79, "Voronoi_volume_A3": 14.5, "from_the_nearest_Rh_site_A": 0.01, "Bader_charge_e": 0.89}, "emptiest_Rh_site_before_it_was_emptied": {"neighbours_A": {"Rh": [2.69, 2.69, 2.69, 2.69, 2.69, 2.69, 2.69, 2.69, 2.69, 2.69, 2.69, 2.69]}, "next_atom_beyond_those_A": 3.8, "Voronoi_volume_A3": 13.7}, "nearest_atom_to_that_site_now_A": 2.61, "Sn_to_that_A": 4.64, "over_the_lowest_form_eV": {"r²SCAN": 0.31}}], "lowest_form_over_the_lowest_state_of_Sn_here_eV": {"r²SCAN": 1.5, "PBEsol": 1.69, "RPBE": 1.39}, "main_hops": [{"hop": 1, "between_forms": ["A", "A"], "atoms_that_move_A": [["Sn", 2.4]], "Sn_at_the_top": {"neighbours_A": {"Rh": [2.49, 2.49, 2.49, 2.49]}, "next_atom_beyond_those_A": 2.97, "Voronoi_volume_A3": 17.8, "Bader_charge_e": 0.93}, "top_over_its_two_ends_eV": {"r²SCAN": [0.87, 0.87]}, "top_over_the_lowest_form_eV": {"r²SCAN": 0.87}}, {"hop": 2, "between_forms": ["A", "B"], "atoms_that_move_A": [["Rh", 2.58]], "Rh_at_the_top": {"neighbours_A": {"Rh": [2.45, 2.46, 2.47, 2.48, 2.87, 2.9, 2.93, 2.94]}, "next_atom_beyond_those_A": 3.42, "Voronoi_volume_A3": 17.2, "Bader_charge_e": 0.07}, "top_over_its_two_ends_eV": {"r²SCAN": [1.92, 1.62]}, "top_over_the_lowest_form_eV": {"r²SCAN": 1.92}}], "lowest_route_in_any_direction": {"hops_in_a_repeat": 7, "repeat_A": 2.69, "highest_hop": 2, "migration_barrier_eV": {"r²SCAN": 1.92, "PBEsol": 2.06, "RPBE": 1.77}}}, {"defect": "Sn as an interstitial, or on a site beside an interstitial Rh atom", "not_calculated": "The learned potential put this defect's forms, and any routes that it found, over 1 eV above another's."}], "at_the_interface": [{"defect": "Sn on a site", "searched": {"PET-MAD": {"starts": 20, "forms": 4}, "r²SCAN": {"forms": 2}}, "forms": [{"form": "A", "Sn": {"height_A": -3.23, "neighbours_A": {"Rh": [2.68, 2.69, 2.69, 2.71, 2.72, 2.74, 2.75, 2.76, 2.76, 2.78, 2.78, 2.85]}, "next_atom_beyond_those_A": 3.73, "Voronoi_volume_A3": 14.6, "from_the_nearest_Rh_site_A": 0.07, "Bader_charge_e": 0.9}, "over_the_lowest_form_eV": {"r²SCAN": 0.0}}, {"form": "B", "Sn": {"height_A": -3.27, "neighbours_A": {"Rh": [2.72, 2.72, 2.72, 2.72, 2.72, 2.72, 2.73, 2.73, 2.73, 2.75, 2.75, 2.75]}, "next_atom_beyond_those_A": 3.8, "Voronoi_volume_A3": 14.4, "from_the_nearest_Rh_site_A": 0.06, "Bader_charge_e": 0.91}, "over_the_lowest_form_eV": {"r²SCAN": 0.09}}], "lowest_form_over_the_lowest_state_of_Sn_here_eV": {"r²SCAN": 0.0, "PBEsol": 0.0, "RPBE": 0.0}}, {"defect": "Sn in place of Rh, with one Rh vacancy", "searched": {"PET-MAD": {"starts": 96, "forms": 64, "paths": 159}, "r²SCAN": {"forms": 18, "paths": 14, "further_tops_looked_at": 17}}, "forms": [{"form": "A", "Sn": {"height_A": -3.21, "neighbours_A": {"Rh": [2.61, 2.64, 2.66, 2.7, 2.77, 2.78, 2.79, 2.83, 2.84, 2.87, 2.91]}, "next_atom_beyond_those_A": 3.52, "Voronoi_volume_A3": 16.2, "from_the_nearest_Rh_site_A": 0.21, "Bader_charge_e": 0.87}, "emptiest_Rh_site_before_it_was_emptied": {"height_A": -3.29, "neighbours_A": {"Rh": [2.65, 2.66, 2.66, 2.68, 2.68, 2.69, 2.69, 2.69, 2.7, 2.71, 2.71, 2.79]}, "next_atom_beyond_those_A": 3.77, "Voronoi_volume_A3": 13.8}, "nearest_atom_to_that_site_now_A": 2.47, "Sn_to_that_A": 2.47, "over_the_lowest_form_eV": {"r²SCAN": 0.0}}, {"form": "B", "Sn": {"height_A": -3.23, "neighbours_A": {"Rh": [2.63, 2.64, 2.69, 2.69, 2.75, 2.77, 2.77, 2.82, 2.83, 2.85, 2.86]}, "next_atom_beyond_those_A": 3.57, "Voronoi_volume_A3": 15.9, "from_the_nearest_Rh_site_A": 0.16, "Bader_charge_e": 0.87}, "emptiest_Rh_site_before_it_was_emptied": {"height_A": -3.33, "neighbours_A": {"Rh": [2.66, 2.66, 2.66, 2.68, 2.68, 2.68, 2.69, 2.69, 2.69, 2.7, 2.7, 2.7]}, "next_atom_beyond_those_A": 3.77, "Voronoi_volume_A3": 13.6}, "nearest_atom_to_that_site_now_A": 2.53, "Sn_to_that_A": 2.53, "over_the_lowest_form_eV": {"r²SCAN": 0.01}}, {"form": "C", "Sn": {"height_A": -3.24, "neighbours_A": {"Rh": [2.65, 2.68, 2.7, 2.71, 2.72, 2.72, 2.76, 2.78, 2.78, 2.79, 2.85]}, "next_atom_beyond_those_A": 3.61, "Voronoi_volume_A3": 15.7, "from_the_nearest_Rh_site_A": 0.08, "Bader_charge_e": 0.87}, "emptiest_Rh_site_before_it_was_emptied": {"height_A": -3.33, "neighbours_A": {"Rh": [2.66, 2.66, 2.66, 2.68, 2.68, 2.68, 2.69, 2.69, 2.69, 2.7, 2.7, 2.7]}, "next_atom_beyond_those_A": 3.77, "Voronoi_volume_A3": 13.6}, "nearest_atom_to_that_site_now_A": 2.6, "Sn_to_that_A": 2.63, "over_the_lowest_form_eV": {"r²SCAN": 0.02}}, {"form": "D", "Sn": {"height_A": -3.28, "neighbours_A": {"Rh": [2.66, 2.67, 2.69, 2.69, 2.72, 2.74, 2.74, 2.78, 2.78, 2.78, 2.8]}, "next_atom_beyond_those_A": 3.71, "Voronoi_volume_A3": 15.6, "from_the_nearest_Rh_site_A": 0.11, "Bader_charge_e": 0.88}, "emptiest_Rh_site_before_it_was_emptied": {"height_A": -3.29, "neighbours_A": {"Rh": [2.65, 2.66, 2.66, 2.68, 2.68, 2.69, 2.69, 2.69, 2.7, 2.71, 2.71, 2.79]}, "next_atom_beyond_those_A": 3.77, "Voronoi_volume_A3": 13.8}, "nearest_atom_to_that_site_now_A": 2.56, "Sn_to_that_A": 2.6, "over_the_lowest_form_eV": {"r²SCAN": 0.22}}, {"form": "E", "Sn": {"height_A": -3.22, "neighbours_A": {"Rh": [2.68, 2.69, 2.69, 2.71, 2.71, 2.75, 2.76, 2.76, 2.77, 2.78, 2.78, 2.85]}, "next_atom_beyond_those_A": 3.7, "Voronoi_volume_A3": 14.6, "from_the_nearest_Rh_site_A": 0.09, "Bader_charge_e": 0.89}, "emptiest_Rh_site_before_it_was_emptied": {"height_A": -1.13, "neighbours_A": {"Si": [2.37], "Rh": [2.65, 2.67, 2.68, 2.68, 2.68, 2.69, 2.69, 2.69, 2.71]}, "next_atom_beyond_those_A": 3.26, "Voronoi_volume_A3": 14.1}, "nearest_atom_to_that_site_now_A": 2.39, "Sn_to_that_A": 4.65, "over_the_lowest_form_eV": {"r²SCAN": 0.49}}], "lowest_form_over_the_lowest_state_of_Sn_here_eV": {"r²SCAN": 1.17, "PBEsol": 1.35, "RPBE": 1.12}, "main_hops": [{"hop": 1, "between_forms": ["D", "C"], "atoms_that_move_A": [["Sn", 2.54]], "Sn_at_the_top": {"height_A": -3.24, "neighbours_A": {"Rh": [2.48, 2.48, 2.52, 2.52]}, "next_atom_beyond_those_A": 2.86, "Voronoi_volume_A3": 17.8, "Bader_charge_e": 0.94}, "top_over_its_two_ends_eV": {"r²SCAN": [1.01, 1.21]}, "top_over_the_lowest_form_eV": {"r²SCAN": 1.23}}, {"hop": 2, "between_forms": ["one that isn't listed", "one that isn't listed"], "atoms_that_move_A": [["Rh", 2.44]], "Rh_at_the_top": {"height_A": -2.16, "neighbours_A": {"Rh": [2.46, 2.5, 2.52, 2.56, 2.78, 3.01, 3.01], "Sn": [2.8]}, "next_atom_beyond_those_A": 3.32, "Voronoi_volume_A3": 17.4, "Bader_charge_e": -0.06}, "top_over_the_lowest_form_eV": {"r²SCAN": 1.67}}, {"hop": 3, "between_forms": ["one that isn't listed", "one that isn't listed"], "atoms_that_move_A": [["Rh", 2.53]], "Rh_at_the_top": {"height_A": -2.13, "neighbours_A": {"Rh": [2.48, 2.49, 2.51, 2.55, 2.81, 2.85, 2.96, 3.01]}, "next_atom_beyond_those_A": 3.44, "Voronoi_volume_A3": 17.5, "Bader_charge_e": 0.02}, "top_over_the_lowest_form_eV": {"r²SCAN": 1.68}}, {"hop": 4, "between_forms": ["D", "one that isn't listed"], "atoms_that_move_A": [["Rh", 2.43]], "Rh_at_the_top": {"height_A": -2.16, "neighbours_A": {"Rh": [2.44, 2.47, 2.52, 2.54, 2.74, 2.76]}, "next_atom_beyond_those_A": 3.09, "Voronoi_volume_A3": 17.4, "Bader_charge_e": -0.01}, "top_over_the_lowest_form_eV": {"r²SCAN": 1.73}}, {"hop": 5, "between_forms": ["E", "C"], "atoms_that_move_A": [["Rh", 2.54]], "Rh_at_the_top": {"height_A": -2.19, "neighbours_A": {"Rh": [2.46, 2.46, 2.49, 2.49, 2.81, 2.88, 2.89, 2.97]}, "next_atom_beyond_those_A": 3.37, "Voronoi_volume_A3": 17.2, "Bader_charge_e": 0.03}, "top_over_its_two_ends_eV": {"r²SCAN": [1.28, 1.75]}, "top_over_the_lowest_form_eV": {"r²SCAN": 1.77}}], "lowest_route_along_[-101]": {"hops_in_a_repeat": 18, "repeat_A": {"[-101]": 2.69, "[1-21]": 4.66}, "highest_hop": 5, "migration_barrier_eV": {"r²SCAN": 1.77, "PBEsol": 1.93, "RPBE": 1.61}}, "lowest_route_along_[1-21]": {"hops_in_a_repeat": 18, "repeat_A": {"[-101]": 2.69, "[1-21]": 4.66}, "highest_hop": 5, "migration_barrier_eV": {"r²SCAN": 1.77, "PBEsol": 1.93, "RPBE": 1.61}}}, {"defect": "Sn as an interstitial, or on a site beside an interstitial Rh atom", "not_calculated": "The learned potential put this defect's forms, and any routes that it found, over 1 eV above another's."}], "result": {"in the perfect crystal": {"carried_in_r²SCAN_by": "Sn in place of Rh, with one Rh vacancy", "activation_energy_eV": {"r²SCAN": 3.42, "PBEsol": 3.75, "RPBE": 3.17}}, "along [-101]": {"carried_in_r²SCAN_by": "Sn in place of Rh, with one Rh vacancy", "activation_energy_eV": {"r²SCAN": 2.94, "PBEsol": 3.28, "RPBE": 2.73}}, "along [1-21]": {"carried_in_r²SCAN_by": "Sn in place of Rh, with one Rh vacancy", "activation_energy_eV": {"r²SCAN": 2.94, "PBEsol": 3.28, "RPBE": 2.73}}, "segregation_energy_eV_negative_if_bound": {"r²SCAN": -0.12, "PBEsol": -0.11, "RPBE": -0.12}, "easiest_top_over_the_lowest_state_in_the_perfect_crystal_eV": {"r²SCAN": 2.82, "PBEsol": 3.16, "RPBE": 2.61}, "easiest_direction_less_the_perfect_crystal_eV": {"r²SCAN": -0.48, "PBEsol": -0.48, "RPBE": -0.43}, "agreement": "The methods agree on the sign. In r²SCAN, PBEsol and RPBE the activation energy is lower along the interface. They span 0.05 eV, or 10% of the largest.", "with_the_segregation_energy_counted": {"about": "That difference plus the segregation energy is the change in the activation energy of the flux of Sn, while it's dilute and in equilibrium with the perfect crystal. A strongly bound one soon fills its sites, and then gains less.", "easiest_direction_less_the_perfect_crystal_eV": {"r²SCAN": -0.6, "PBEsol": -0.59, "RPBE": -0.56}, "agreement": "The methods agree on the sign. In r²SCAN, PBEsol and RPBE that flux has a lower activation energy along the interface. They span 0.04 eV, or 7% of the largest."}, "log10_rates": {"about": "The common logarithm of (kT/h) exp(−E/kT), per second, with that activation energy as E. The prefactor is assumed, and entropies and correlation are left out, so it may be off by a few powers of ten.", "at_100_C": {"easiest direction": {"r²SCAN": -26.8, "PBEsol": -31.4, "RPBE": -24.0, "spread": 7.4}, "perfect crystal": {"r²SCAN": -33.3, "PBEsol": -37.8, "RPBE": -29.9, "spread": 7.9}}, "at_400_C": {"easiest direction": {"r²SCAN": -8.9, "PBEsol": -11.4, "RPBE": -7.3, "spread": 4.1}, "perfect crystal": {"r²SCAN": -12.5, "PBEsol": -14.9, "RPBE": -10.6, "spread": 4.3}}}}, "structures": {"of": "Sn in place of Rh, with one Rh vacancy, at the interface, relaxed in r²SCAN", "cell_A": [[8.0618, 4.6545, 0.0], [-8.0618, 4.6545, 0.0], [0.0, 0.0, 25.4217]], "interface_at_z_A": 12.71, "symbols": "Si Si Si C C C Si Si Si C C C Si Si Si C C C Rh Rh Rh Rh Rh Rh Rh Rh Rh Rh Rh Rh Si Si Si C C C Si Si Si C C C Si Si Si C C C Si Si Si C C C Si Si Si C C C Si Si Si C C C Si Si Si C C C Si Si Si C C C Si Si Si C C C Rh Rh Rh Rh Rh Rh Rh Rh Rh Rh Rh Rh Rh Rh Rh Rh Rh Rh Rh Rh Rh Rh Rh Rh Rh Rh Rh Rh Rh Rh Rh Rh Rh Rh Rh Rh Rh Rh Rh Rh Rh Rh Rh Rh Rh Rh Rh Rh Rh Rh Rh Rh Rh Rh Rh Rh Rh Rh Rh Rh Rh Rh Rh Rh Rh Rh Rh Rh Rh Rh Sn", "lowest_form_A": [[2.69, 1.55, 21.38], [2.68, 4.65, 21.38], [-0.0, 3.11, 21.38], [3.58, 3.1, 22.02], [0.89, 1.55, 22.0], [0.89, 4.65, 21.87], [-0.0, 6.2, 21.38], [-0.01, 9.3, 21.38], [-2.69, 7.76, 21.38], [0.89, 7.76, 22.02], [-1.8, 6.2, 22.0], [-1.8, 9.31, 21.87], [5.37, 6.2, 21.38], [5.37, 9.3, 21.38], [2.68, 7.76, 21.38], [6.27, 7.76, 22.02], [3.58, 6.2, 22.0], [3.58, 9.31, 21.87], [0.89, 4.65, 23.93], [2.23, 2.31, 23.86], [-0.44, 2.33, 23.86], [0.88, 0.01, 23.86], [-1.8, 9.31, 23.93], [-0.46, 6.97, 23.86], [-3.12, 6.98, 23.86], [-1.8, 4.66, 23.86], [3.58, 9.31, 23.93], [4.92, 6.97, 23.86], [2.25, 6.98, 23.86], [3.57, 4.66, 23.86], [2.65, 1.59, 13.83], [-2.63, 4.64, 13.79], [-0.03, 3.05, 13.8], [3.58, 3.1, 14.49], [0.89, 1.55, 14.52], [0.89, 4.65, 14.35], [0.89, 4.65, 16.31], [3.58, 3.1, 16.36], [0.89, 1.55, 16.38], [4.47, 1.54, 16.96], [-0.89, 4.65, 16.96], [1.78, 3.11, 16.96], [1.78, 3.11, 18.86], [4.47, 1.54, 18.86], [-0.89, 4.65, 18.86], [-2.68, 4.65, 19.47], [-0.01, 3.09, 19.47], [2.68, 1.56, 19.47], [-0.03, 6.25, 13.79], [-5.33, 9.31, 13.8], [-2.72, 7.7, 13.76], [0.89, 7.75, 14.5], [-1.8, 6.2, 14.48], [-1.8, 9.3, 14.34], [-1.8, 9.3, 16.31], [0.89, 7.75, 16.37], [-1.8, 6.2, 16.35], [1.78, 6.19, 16.96], [-3.58, 9.31, 16.96], [-0.91, 7.76, 16.96], [-0.91, 7.76, 18.86], [1.78, 6.2, 18.86], [-3.58, 9.31, 18.86], [-5.36, 9.31, 19.47], [-2.7, 7.74, 19.47], [-0.01, 6.22, 19.47], [5.34, 6.25, 13.8], [0.05, 9.31, 13.82], [2.65, 7.71, 13.81], [6.27, 7.75, 14.5], [3.58, 6.2, 14.5], [3.58, 9.3, 14.37], [3.58, 9.31, 16.32], [6.27, 7.75, 16.36], [3.58, 6.2, 16.36], [7.15, 6.19, 16.96], [1.8, 9.3, 16.97], [4.47, 7.76, 16.96], [4.47, 7.76, 18.86], [7.16, 6.2, 18.86], [1.8, 9.31, 18.86], [0.01, 9.3, 19.47], [2.68, 7.74, 19.47], [5.36, 6.22, 19.48], [2.25, 3.88, 0.66], [3.58, 1.57, 0.66], [0.89, 1.55, 0.6], [-0.46, 3.87, 0.66], [3.58, 3.11, 2.85], [4.93, 0.78, 2.83], [2.24, 0.78, 2.83], [0.9, 3.1, 2.83], [-0.46, 2.33, 5.03], [-1.8, 4.67, 5.04], [0.89, 4.66, 5.04], [2.23, 2.33, 5.03], [0.88, 1.57, 7.22], [-0.47, 3.9, 7.23], [2.22, 3.87, 7.23], [3.61, 1.57, 7.19], [0.86, 3.14, 9.42], [3.61, 3.15, 9.38], [0.86, 4.64, 11.74], [2.24, 2.33, 11.65], [-0.45, 2.33, 11.59], [-1.88, 4.67, 11.52], [-0.44, 8.53, 0.66], [0.89, 6.22, 0.66], [-1.8, 6.21, 0.6], [-3.15, 8.53, 0.66], [0.89, 7.76, 2.86], [2.24, 5.44, 2.83], [-0.45, 5.43, 2.82], [-1.8, 7.76, 2.83], [-3.13, 6.99, 5.01], [-4.48, 9.31, 5.04], [-1.79, 9.31, 5.04], [-0.45, 6.99, 5.04], [-1.8, 6.21, 7.26], [-3.13, 8.54, 7.23], [-0.45, 8.53, 7.23], [0.9, 6.21, 7.22], [-0.47, 5.44, 9.41], [-1.81, 7.75, 9.42], [0.88, 7.75, 9.38], [2.22, 5.43, 9.42], [-1.83, 9.29, 11.77], [-0.47, 6.95, 11.58], [-3.16, 6.91, 11.55], [-4.52, 9.31, 11.58], [4.94, 8.53, 0.66], [6.26, 6.22, 0.66], [3.58, 6.21, 0.6], [2.22, 8.52, 0.66], [6.27, 7.76, 2.86], [7.61, 5.44, 2.82], [4.92, 5.44, 2.84], [3.58, 7.76, 2.82], [2.24, 6.98, 5.02], [0.9, 9.32, 5.03], [3.58, 9.31, 5.03], [4.92, 6.99, 5.04], [3.58, 6.21, 7.25], [2.24, 8.54, 7.2], [4.92, 8.56, 7.26], [6.27, 6.22, 7.23], [4.96, 5.43, 9.44], [3.61, 7.76, 9.46], [6.26, 7.79, 9.39], [7.6, 5.42, 9.42], [3.57, 9.24, 11.89], [4.95, 6.96, 11.58], [2.21, 6.98, 11.58], [0.84, 9.28, 11.63], [2.45, 0.79, 9.5]], "top_of_the_easiest_route_A": [[2.69, 1.55, 21.38], [2.68, 4.65, 21.38], [-0.0, 3.11, 21.38], [3.58, 3.1, 22.02], [0.89, 1.55, 22.0], [0.89, 4.65, 21.87], [0.0, 6.2, 21.38], [-0.01, 9.3, 21.38], [-2.69, 7.76, 21.38], [0.89, 7.76, 22.02], [-1.8, 6.2, 22.0], [-1.8, 9.31, 21.87], [5.37, 6.2, 21.38], [5.37, 9.3, 21.38], [2.68, 7.76, 21.38], [6.27, 7.76, 22.02], [3.58, 6.2, 22.0], [3.58, 9.31, 21.87], [0.89, 4.65, 23.93], [2.23, 2.31, 23.86], [-0.44, 2.33, 23.86], [0.88, 0.01, 23.86], [-1.8, 9.31, 23.93], [-0.46, 6.97, 23.86], [-3.12, 6.98, 23.86], [-1.8, 4.66, 23.86], [3.58, 9.31, 23.93], [4.92, 6.97, 23.86], [2.25, 6.98, 23.86], [3.57, 4.66, 23.86], [2.66, 1.58, 13.82], [-2.63, 4.62, 13.79], [-0.01, 3.03, 13.83], [3.6, 3.08, 14.51], [0.89, 1.52, 14.53], [0.93, 4.59, 14.41], [0.91, 4.63, 16.34], [3.59, 3.08, 16.37], [0.9, 1.53, 16.39], [4.49, 1.52, 16.96], [-0.88, 4.64, 16.96], [1.8, 3.09, 16.98], [1.79, 3.1, 18.87], [4.48, 1.53, 18.86], [-0.89, 4.65, 18.86], [-2.67, 4.64, 19.48], [-0.01, 3.08, 19.48], [2.68, 1.55, 19.47], [0.03, 6.15, 13.78], [-5.31, 9.28, 13.82], [-2.72, 7.7, 13.79], [0.88, 7.7, 14.47], [-1.76, 6.19, 14.43], [-1.81, 9.29, 14.38], [-1.8, 9.29, 16.33], [0.89, 7.72, 16.36], [-1.78, 6.19, 16.33], [1.79, 6.18, 16.98], [-3.57, 9.29, 16.98], [-0.9, 7.75, 16.96], [-0.9, 7.75, 18.86], [1.79, 6.19, 18.87], [-3.57, 9.3, 18.87], [-5.36, 9.3, 19.48], [-2.69, 7.74, 19.48], [-0.01, 6.21, 19.48], [5.34, 6.23, 13.8], [0.02, 9.28, 13.89], [2.68, 7.7, 13.85], [6.28, 7.74, 14.5], [3.59, 6.19, 14.52], [3.59, 9.29, 14.38], [3.59, 9.3, 16.32], [6.28, 7.74, 16.37], [3.59, 6.19, 16.38], [7.16, 6.18, 16.98], [1.81, 9.28, 16.96], [4.48, 7.75, 16.97], [4.48, 7.76, 18.87], [7.16, 6.19, 18.87], [1.8, 9.29, 18.86], [0.01, 9.3, 19.47], [2.68, 7.74, 19.48], [5.37, 6.21, 19.48], [2.24, 3.89, 0.66], [3.57, 1.57, 0.66], [0.89, 1.56, 0.6], [-0.47, 3.88, 0.66], [3.57, 3.12, 2.84], [4.91, 0.79, 2.83], [2.22, 0.8, 2.82], [0.88, 3.13, 2.83], [-0.47, 2.35, 5.01], [-1.81, 4.69, 5.02], [0.88, 4.68, 5.03], [2.22, 2.36, 5.02], [0.85, 1.58, 7.21], [-0.48, 3.92, 7.2], [2.2, 3.92, 7.22], [3.58, 1.6, 7.2], [0.85, 3.19, 9.38], [3.53, 3.22, 9.38], [4.91, 0.81, 9.45], [0.8, 5.01, 11.79], [2.27, 2.47, 11.64], [-0.38, 2.5, 11.59], [-1.8, 4.72, 11.57], [-0.44, 8.54, 0.66], [0.88, 6.23, 0.65], [-1.8, 6.22, 0.59], [-3.15, 8.53, 0.66], [0.88, 7.78, 2.85], [2.23, 5.46, 2.82], [-0.46, 5.45, 2.81], [-1.81, 7.77, 2.82], [-3.14, 7.02, 5.01], [-4.5, 9.34, 5.02], [-1.8, 9.34, 5.03], [-0.46, 7.02, 5.02], [-1.81, 6.24, 7.21], [-3.17, 8.59, 7.2], [-0.46, 8.55, 7.23], [0.87, 6.26, 7.22], [-0.49, 5.45, 9.37], [-1.92, 7.8, 9.34], [0.23, 7.54, 10.52], [2.15, 5.54, 9.43], [-1.7, 9.33, 11.7], [-3.14, 7.11, 11.56], [-4.51, 9.42, 11.61], [4.93, 8.54, 0.66], [6.26, 6.23, 0.66], [3.58, 6.22, 0.59], [2.22, 8.53, 0.66], [6.26, 7.77, 2.86], [7.6, 5.45, 2.82], [4.92, 5.45, 2.83], [3.57, 7.77, 2.82], [2.22, 7.0, 5.01], [0.88, 9.34, 5.03], [3.57, 9.34, 5.02], [4.9, 7.01, 5.04], [3.54, 6.25, 7.25], [2.21, 8.54, 7.2], [4.89, 8.57, 7.22], [6.26, 6.23, 7.23], [4.92, 5.48, 9.42], [3.58, 7.78, 9.4], [6.26, 7.78, 9.38], [7.6, 5.39, 9.46], [3.66, 9.43, 11.83], [5.01, 7.03, 11.61], [2.38, 7.13, 11.64], [0.94, 9.54, 11.81], [2.21, 0.75, 9.46]]}, "run_times": ["search for forms and paths on the learned potential PET-MAD, 18 runs (107 to 156 atoms): 2 to 3,283 s each on 8 vCPUs (AMD EPYC, Intel Xeon).", "search for forms and paths on the learned potential PET-MAD, 2 runs (155 to 157 atoms): 981 to 6,596 s each on 16 vCPUs (AMD EPYC, Intel Xeon).", "force constants on the learned potential PET-MAD, from which DFT's optimiser starts, 14 runs (155 to 156 atoms): 43 to 193 s each on 8 vCPUs (AMD EPYC, Intel Xeon).", "r²SCAN relaxations of forms, paths and saddles in the DFT code, 15 runs (155 to 156 atoms): 14 to 157 s each on one H100.", "r²SCAN single point, with a search for lower electronic states, in the DFT code, 17 runs (107 to 156 atoms): 33 to 56 s each on one H100.", "PBEsol stresses of the perfect crystal, for its lattice, in the DFT code (1 atoms): 6 s on 16 vCPUs (AMD EPYC).", "PBEsol single point, with a search for lower electronic states, in the DFT code, 6 runs (108 to 156 atoms): 21 to 24 s each on one H100.", "RPBE stresses of the perfect crystal, for its lattice, in the DFT code (1 atoms): 5 s on 16 vCPUs (AMD EPYC).", "RPBE single point, with a search for lower electronic states, in the DFT code, 6 runs (108 to 156 atoms): 21 to 30 s each on one H100.", "r²SCAN single point, with a search for lower electronic states, in the DFT code, 2 runs (108 to 156 atoms): 39 to 46 s each on one H200.", "PBEsol single point, with a search for lower electronic states, in the DFT code, 2 runs (108 to 156 atoms): 25 to 31 s each on one H200.", "RPBE single point, with a search for lower electronic states, in the DFT code, 2 runs (108 to 156 atoms): 25 to 37 s each on one H200.", "r²SCAN relaxations of forms, paths and saddles in the DFT code, 5 runs (107 to 108 atoms): 267 to 565 s each on 8 vCPUs (AMD EPYC 9755, Intel Xeon 6975P-C).", "PBEsol single point, with a search for lower electronic states, in the DFT code, 2 runs (107 atoms): 470 to 483 s each on 8 vCPUs (AMD EPYC 9755).", "RPBE single point, with a search for lower electronic states, in the DFT code, 2 runs (107 atoms): 383 to 432 s each on 8 vCPUs (AMD EPYC 9755)."]}